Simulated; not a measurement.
{"material": "P2₁3 PtAl(100) on P-4m2 Si₃Ge(110) [diamond structure (100)]", "family": "metals on semiconductors and insulators", "design": {"substrate": "Si3Ge", "film": "PtAl", "fit": 1}, "method": "One abrupt interface between two stoichiometric slabs in vacuum, at 0 K, with the film strained to the substrate. Indices are on the axes of each space group's standard setting. Each crystal was relaxed beforehand in r²SCAN+rVV10 in VASP. The learned potential PET-MAD ranked its faces and endings, and with D3 chose the arrangement, and but for magnetic metals and some other magnets set the film's thinning and inner displacements and each slab's far face, which DFT holds as they are. r²SCAN+rVV10 in our DFT code (PAW, 480 eV, dipole correction) relaxed up to 6 Å on each side of the interface, and the same atoms of each slab alone, for up to three pairs of endings. The values are those of the pair with the highest work of separation less the cost of its two cuts, which is the potential's less what the bare slabs gain in DFT. Band edges are those of the unstrained bulk crystals in HSE06, plus any spin–orbit shift from r²SCAN in VASP, lined up by the atoms' potentials in each slab's middle, and followed to the interface along any field there.", "check_against_measurements": {"summary": "The barriers were compared with published measurements on 249 pairs, whatever face was measured and with a pair's two barriers related by its measured gap, and were 0.45 eV off for electrons and 0.53 for holes (root mean square), with the largest misses on wide gaps. Their differences between two substrates under one metal beat predicting none, though for electrons only narrowly without the gaps of over 5 eV, but those between two metals on one substrate didn't: they were 0.44 eV off against 0.38, though 70% of those measured at 0.2 eV or more had the right sign. The works were compared with those of 62 pairs, mostly from liquid drops on ceramics or glass and then raised by 28% (the median by which the solid metals' calculated surface energies exceed their liquids' measured surface tensions), and were 0.76 J/m² too high on average, most of all on nitrides, SiC and diamond, and their differences were worse than predicting none (1.04 against 0.54 J/m²). The dipole is unchecked. Where two metals' barriers were calculated to differ by 0.65 eV or more, the measured difference was typically a third of that, so a ranking of metals is the calculation's, and may not hold in real contacts. The 25 electron barriers that were calculated at 0.6 eV or less, with 1.5 eV or more for holes, were 0.5 eV too low on average. About a fifth of the library was added after this comparison: most of its magnets, ordered alloys and semimetals, every crystal of over 24 atoms, and those with Pr, Nd or a noble gas. Eleven electron barriers with those metals, seven of them Cr's, were then 0.77 eV off, or 0.43 without Cr on BN, which was 2.2 eV too low. Three more were stopped unfinished.", "properties": {"electron barrier": {"bar": "missed, with an error in a change of substrate of 0.63 eV, against a bar of 0.40 and 1.31 for predicting no change", "least_change_taken_as_resolved": "0.65 eV"}, "hole barrier": {"bar": "missed, with an error in a change of substrate of 0.80 eV, against a bar of 0.40 and 1.71 for predicting no change", "least_change_taken_as_resolved": "0.8 eV"}}, "failed": {"a barrier's change between two metals on one substrate": "an error of 0.44 eV, against a bar of 0.40 and 0.38 for predicting no change", "work of separation": "an error in a change of 1.04 J/m², against a bar of 0.45 and 0.54 for predicting no change"}}, "known_limit": "Against measurements of liquid metals on crystals with a gap, this method's works of separation did worse than predicting no change. They are those of ideal, clean faces, and can be many times the measured ones, above all on diamond, SiC and nitrides.", "warnings": ["Under this face, Si₃Ge's ordered cell has planes with unlike shares of Si and Ge, where a random alloy's are alike. So its bare levels and the values belong to this ordering and ending, and needn't be the alloy's.", "Si₃Ge is a small ordered cell, which stands for a crystal whose mixed atoms are usually disordered. Its gap and band edges may differ from a random one's by a few tenths of an eV.", "Nothing tests how far the two crystals would react in time, or whether this interface could be grown. Other faces, endings or oxygen contents can give very different values."], "caution": "Some of these results are doubtful; see the notes after them.", "substrate": {"formula": "Si3Ge", "space_group": "P-4m2", "lattice_lengths_A": [3.868, 3.868, 5.496], "face": "(110)", "cells_in_the_ending": 1, "outer_planes_before_relaxing": "Si, SiGe at 1.4 Å, Si₂ at 2.7 Å (the cut goes through a plane of Si₂, and leaves it partly filled, with Si)", "on_the_relaxed_bare_face": "each element's outermost atom lies at a depth of 0.0 Å for Ge and 0.7 Å for Si", "hse06_gap_eV": 0.82, "r2scan_rvv10_gap_without_spin_orbit_coupling_eV": 0.47, "spin_orbit_coupling_included": true, "bare_ionisation_energy_eV": 5.04, "bare_electron_affinity_eV": 4.21}, "film": {"formula": "PtAl", "space_group": "P2_13", "lattice_lengths_A": [4.869, 4.869, 4.869], "face": "(100)", "cells_in_the_ending": 1, "outer_planes_before_relaxing": "PtAl, PtAl at 0.9 Å, PtAl at 2.4 Å", "on_the_relaxed_bare_face": "each element's outermost atom lies at a depth of 0.0 Å for Al and 0.0 Å for Pt", "note": "The lattice lengths are the unstrained crystal's, and the bare levels the strained film's.", "bare_work_function_eV": 4.58}, "fit": "5 cells of PtAl(100) on 4 of Si₃Ge(110), with [02-1] along [1-10], in 120.3 Å² and 260 atoms; the film is strained by +1.0% and +0.5% in the plane and −0.5% along its normal", "values": {"electron_barrier_eV": 0.51, "hole_barrier_eV": 0.32, "work_of_separation_J_per_m2": 2.06, "shortest_distance_across_A": 2.36, "interface_dipole_eV": -0.15}, "standard_errors": {}, "definitions": {"electron_barrier_eV": "The substrate's conduction edge less the Fermi level.", "hole_barrier_eV": "The Fermi level less the substrate's valence edge.", "work_of_separation_J_per_m2": "The energy to part the interface into two relaxed slabs, with the film still strained.", "shortest_distance_across_A": "The shortest distance between an atom of the substrate and one of the film.", "interface_dipole_eV": "How far joining raises the film's levels against the substrate's, from where a common vacuum level puts them."}, "search": ["the learned potential PET-MAD, with D3's dispersion, relaxed 32 placings, and has a work of separation of 2.28 J/m² for this one", "Si₃Ge ends, before relaxing and in one cell of its face, in Si, SiGe at 1.4 Å, Si₂ at 2.7 Å (the cut goes through a plane of Si₂, and leaves it partly filled, with Si)", "PtAl ends, before relaxing and in one cell of its face, in PtAl, PtAl at 0.9 Å, PtAl at 2.4 Å", "Si₃Ge's indices are on its ordered cell's axes, and its (110) is the (100) face of its parent diamond structure", "the far face of Si₃Ge, away from the interface, is capped with hydrogen, which the count of atoms includes", "PtAl is chiral, and the search may have laid it in either hand"], "other_endings": [], "bonding": "shortest distance across 2.36 Å (Pt–Si, the film's atom first); contacts within 1.17 times their covalent radii and 0.7 Å of both atoms' shortest: Pt–Si 7.5 per nm² at 2.36–2.64 Å, Pt–Ge 5.0 per nm² at 2.50–2.92 Å, Al–Ge 1.7 per nm² at 2.51–2.69 Å, Al–Si 4.2 per nm² at 2.60–2.66 Å", "structure": {"cell_A": [[10.941, 0.0, 0.0], [0.0, 10.992, 0.0], [0.0, 0.0, 50.4]], "symbols": "Si Ge Si Si Si Ge Si Si Si Ge Si Si Si Ge Si Si Si Ge Si Si Si Ge Si Si Si Ge Si Si Si Ge Si Si Si Ge Si Si H H H H Si Ge Si Si Si Ge Si Si Si Ge Si Si Si Ge Si Si Si Ge Si Si Si Ge Si Si Si Ge Si Si Si Ge Si Si Si Ge Si Si H H H H Si Ge Si Si Si Ge Si Si Si Ge Si Si Si Ge Si Si Si Ge Si Si Si Ge Si Si Si Ge Si Si Si Ge Si Si Si Ge Si Si H H H H Si Ge Si Si Si Ge Si Si Si Ge Si Si Si Ge Si Si Si Ge Si Si Si Ge Si Si Si Ge Si Si Si Ge Si Si Si Ge Si Si H H H H Pt Al Al Pt Pt Al Al Pt Pt Al Al Pt Pt Al Al Pt Pt Al Al Pt Pt Al Al Pt Pt Al Al Pt Pt Al Al Pt Pt Al Al Pt Pt Al Al Pt Pt Al Al Pt Pt Al Al Pt Pt Al Al Pt Pt Al Al Pt Pt Al Al Pt Pt Al Al Pt Pt Al Al Pt Pt Al Al Pt Pt Al Al Pt Pt Al Al Pt Pt Al Al Pt Pt Al Al Pt Pt Al Al Pt Pt Al Al Pt Pt Al Al Pt", "substrate_atoms": 160, "positions_from_the_learned_potential_A": [[4.04, 1.4, 7.7], [10.87, 0.07, 9.06], [2.78, 2.71, 9.12], [1.35, 1.4, 10.43], [4.13, 4.1, 10.43], [2.73, 10.99, 11.8], [0.01, 2.76, 11.81], [4.1, 1.41, 13.17], [1.37, 4.09, 13.18], [0.0, 0.0, 14.54], [2.74, 2.75, 14.54], [1.37, 1.4, 15.91], [4.1, 4.09, 15.91], [2.74, 0.0, 17.28], [0.0, 2.75, 17.28], [4.1, 1.4, 18.64], [1.37, 4.09, 18.64], [0.0, 0.0, 20.01], [2.74, 2.75, 20.01], [1.37, 1.4, 21.38], [4.1, 4.09, 21.38], [2.74, 0.0, 22.75], [0.0, 2.75, 22.75], [4.1, 1.4, 24.11], [1.37, 4.09, 24.11], [0.0, 0.0, 25.48], [2.74, 2.75, 25.48], [1.38, 1.4, 26.87], [4.07, 4.08, 26.83], [2.69, 0.0, 28.33], [0.02, 2.78, 28.19], [4.16, 1.41, 29.67], [1.28, 4.08, 29.66], [10.89, 0.95, 31.6], [2.82, 2.81, 30.99], [4.56, 4.12, 31.84], [3.18, 0.55, 6.83], [4.9, 2.25, 6.83], [0.78, 10.26, 8.08], [1.96, 3.56, 8.21], [4.04, 6.9, 7.7], [10.87, 5.57, 9.06], [2.78, 8.21, 9.12], [1.35, 6.9, 10.43], [4.13, 9.6, 10.43], [2.73, 5.49, 11.8], [0.01, 8.25, 11.81], [4.1, 6.9, 13.17], [1.37, 9.59, 13.18], [0.0, 5.5, 14.54], [2.74, 8.24, 14.54], [1.37, 6.9, 15.91], [4.1, 9.59, 15.91], [2.74, 5.5, 17.28], [0.0, 8.24, 17.28], [4.1, 6.9, 18.64], [1.37, 9.59, 18.64], [0.0, 5.5, 20.01], [2.74, 8.24, 20.01], [1.37, 6.9, 21.38], [4.1, 9.59, 21.38], [2.74, 5.5, 22.75], [0.0, 8.24, 22.75], [4.1, 6.9, 24.11], [1.37, 9.59, 24.11], [0.0, 5.5, 25.48], [2.74, 8.24, 25.48], [1.38, 6.85, 26.83], [4.07, 9.64, 26.87], [2.71, 5.46, 28.24], [10.9, 8.06, 28.22], [4.2, 6.94, 29.4], [1.29, 9.43, 29.55], [1.01, 6.68, 31.73], [2.81, 8.15, 30.75], [4.37, 9.49, 31.98], [3.18, 6.05, 6.83], [4.9, 7.74, 6.83], [0.78, 4.77, 8.08], [1.96, 9.06, 8.21], [9.51, 1.4, 7.7], [5.4, 0.07, 9.06], [8.25, 2.71, 9.12], [6.82, 1.4, 10.43], [9.6, 4.1, 10.43], [8.2, 10.99, 11.8], [5.48, 2.76, 11.81], [9.57, 1.41, 13.17], [6.84, 4.09, 13.18], [5.47, 0.0, 14.54], [8.21, 2.75, 14.54], [6.84, 1.4, 15.91], [9.57, 4.09, 15.91], [8.21, 0.0, 17.28], [5.47, 2.75, 17.28], [9.57, 1.4, 18.64], [6.84, 4.09, 18.64], [5.47, 0.0, 20.01], [8.21, 2.75, 20.01], [6.84, 1.4, 21.38], [9.57, 4.09, 21.38], [8.21, 0.0, 22.75], [5.47, 2.75, 22.75], [9.57, 1.4, 24.11], [6.84, 4.09, 24.11], [5.47, 0.0, 25.48], [8.21, 2.75, 25.48], [6.89, 1.37, 26.88], [9.56, 4.11, 26.84], [8.36, 10.98, 28.27], [5.41, 2.71, 28.15], [9.57, 1.6, 29.64], [6.71, 4.09, 29.5], [6.25, 0.74, 30.86], [7.92, 2.71, 30.89], [10.38, 5.0, 30.97], [8.65, 0.55, 6.83], [10.37, 2.25, 6.83], [6.25, 10.26, 8.08], [7.43, 3.56, 8.21], [9.51, 6.9, 7.7], [5.4, 5.57, 9.06], [8.25, 8.21, 9.12], [6.82, 6.9, 10.43], [9.6, 9.6, 10.43], [8.2, 5.49, 11.8], [5.48, 8.25, 11.81], [9.57, 6.9, 13.17], [6.84, 9.59, 13.18], [5.47, 5.5, 14.54], [8.21, 8.24, 14.54], [6.84, 6.9, 15.91], [9.57, 9.59, 15.91], [8.21, 5.5, 17.28], [5.47, 8.24, 17.28], [9.57, 6.9, 18.64], [6.84, 9.59, 18.64], [5.47, 5.5, 20.01], [8.21, 8.24, 20.01], [6.84, 6.9, 21.38], [9.57, 9.59, 21.38], [8.21, 5.5, 22.75], [5.47, 8.24, 22.75], [9.57, 6.9, 24.11], [6.84, 9.59, 24.11], [5.47, 5.5, 25.48], [8.21, 8.24, 25.48], [6.82, 6.95, 26.84], [9.62, 9.53, 26.86], [8.12, 5.5, 28.18], [5.54, 8.4, 28.2], [9.45, 6.78, 29.69], [6.96, 9.68, 29.7], [5.75, 5.9, 30.8], [8.42, 8.43, 31.16], [10.59, 9.57, 31.26], [8.65, 6.05, 6.83], [10.37, 7.74, 6.83], [6.25, 4.77, 8.08], [7.43, 9.06, 8.21], [1.32, 5.9, 43.53], [9.72, 6.19, 43.57], [0.21, 3.73, 42.87], [10.74, 8.42, 42.78], [2.27, 4.39, 41.18], [0.49, 6.37, 41.23], [3.38, 6.6, 40.36], [10.37, 4.14, 40.34], [1.35, 5.94, 38.83], [9.69, 6.18, 38.82], [0.25, 3.74, 37.93], [10.76, 8.39, 37.93], [2.3, 4.41, 36.44], [0.51, 6.36, 36.45], [3.44, 6.62, 35.58], [10.33, 4.17, 35.49], [1.44, 5.91, 34.07], [9.71, 6.2, 33.94], [0.37, 3.78, 33.16], [0.02, 8.4, 33.26], [3.51, 10.29, 43.53], [0.97, 10.58, 43.57], [2.4, 8.13, 42.87], [1.99, 1.82, 42.78], [4.46, 8.79, 41.18], [2.68, 10.77, 41.23], [5.57, 0.0, 40.36], [1.62, 8.54, 40.34], [3.54, 10.34, 38.83], [0.94, 10.58, 38.82], [2.49, 8.12, 37.97], [2.02, 1.8, 37.94], [4.52, 8.83, 36.4], [2.69, 10.76, 36.48], [5.56, 0.03, 35.53], [1.65, 8.56, 35.63], [3.5, 10.46, 34.0], [0.97, 10.6, 34.04], [2.6, 8.15, 33.34], [1.97, 1.82, 32.96], [7.88, 8.09, 43.53], [5.34, 8.38, 43.57], [6.78, 5.93, 42.87], [6.36, 10.62, 42.78], [8.83, 6.59, 41.18], [7.06, 8.57, 41.23], [9.94, 8.8, 40.36], [6.0, 6.34, 40.34], [7.92, 8.14, 38.83], [5.31, 8.38, 38.82], [6.85, 5.93, 37.92], [6.4, 10.59, 37.92], [8.85, 6.63, 36.39], [7.11, 8.54, 36.4], [9.9, 8.83, 35.53], [6.1, 6.32, 35.45], [8.02, 8.13, 33.6], [5.46, 8.32, 34.0], [7.02, 5.9, 32.96], [6.4, 10.61, 33.1], [10.07, 1.5, 43.53], [7.53, 1.79, 43.57], [8.97, 10.33, 42.87], [8.55, 4.02, 42.78], [0.08, 10.99, 41.18], [9.24, 1.97, 41.23], [1.19, 2.2, 40.36], [8.18, 10.74, 40.34], [10.11, 1.54, 38.83], [7.5, 1.79, 38.82], [9.01, 10.33, 37.94], [8.59, 3.99, 37.91], [0.07, 0.04, 36.44], [9.24, 1.96, 36.43], [1.16, 2.22, 35.55], [8.15, 10.74, 35.51], [10.12, 1.59, 33.96], [7.55, 1.82, 33.85], [9.03, 10.42, 33.15], [8.76, 3.98, 32.8], [5.7, 3.7, 43.53], [3.16, 3.99, 43.57], [4.59, 1.54, 42.87], [4.18, 6.22, 42.78], [6.65, 2.19, 41.18], [4.87, 4.17, 41.23], [7.76, 4.4, 40.36], [3.81, 1.94, 40.34], [5.73, 3.74, 38.83], [3.12, 3.99, 38.82], [4.65, 1.55, 37.93], [4.25, 6.17, 37.93], [6.66, 2.22, 36.37], [4.93, 4.15, 36.4], [7.79, 4.38, 35.43], [3.75, 1.96, 35.52], [5.8, 3.67, 33.88], [3.09, 3.98, 34.03], [4.62, 1.55, 33.11], [4.26, 6.17, 33.19]], "relaxed_positions_A": [[4.04, 1.4, 7.7], [10.87, 0.07, 9.06], [2.78, 2.71, 9.12], [1.35, 1.4, 10.43], [4.13, 4.1, 10.43], [2.73, 10.99, 11.8], [0.01, 2.76, 11.81], [4.1, 1.41, 13.17], [1.37, 4.09, 13.18], [0.0, 0.0, 14.54], [2.74, 2.75, 14.54], [1.37, 1.4, 15.91], [4.1, 4.09, 15.91], [2.74, 0.0, 17.28], [0.0, 2.75, 17.28], [4.1, 1.4, 18.64], [1.37, 4.09, 18.64], [0.0, 0.0, 20.01], [2.74, 2.75, 20.01], [1.37, 1.4, 21.38], [4.1, 4.09, 21.38], [2.74, 0.0, 22.75], [0.0, 2.75, 22.75], [4.1, 1.4, 24.11], [1.37, 4.09, 24.11], [0.0, 0.0, 25.48], [2.74, 2.75, 25.48], [1.38, 1.4, 26.87], [4.07, 4.09, 26.83], [2.7, 0.02, 28.34], [0.02, 2.78, 28.19], [4.17, 1.43, 29.68], [1.27, 4.08, 29.67], [10.89, 0.95, 31.61], [2.81, 2.84, 31.01], [4.55, 4.16, 31.85], [3.18, 0.55, 6.83], [4.9, 2.25, 6.83], [0.78, 10.26, 8.08], [1.96, 3.56, 8.21], [4.04, 6.9, 7.7], [10.87, 5.57, 9.06], [2.78, 8.21, 9.12], [1.35, 6.9, 10.43], [4.13, 9.6, 10.43], [2.73, 5.49, 11.8], [0.01, 8.25, 11.81], [4.1, 6.9, 13.17], [1.37, 9.59, 13.18], [0.0, 5.5, 14.54], [2.74, 8.24, 14.54], [1.37, 6.9, 15.91], [4.1, 9.59, 15.91], [2.74, 5.5, 17.28], [0.0, 8.24, 17.28], [4.1, 6.9, 18.64], [1.37, 9.59, 18.64], [0.0, 5.5, 20.01], [2.74, 8.24, 20.01], [1.37, 6.9, 21.38], [4.1, 9.59, 21.38], [2.74, 5.5, 22.75], [0.0, 8.24, 22.75], [4.1, 6.9, 24.11], [1.37, 9.59, 24.11], [0.0, 5.5, 25.48], [2.74, 8.24, 25.48], [1.39, 6.85, 26.83], [4.06, 9.65, 26.87], [2.7, 5.46, 28.25], [10.9, 8.07, 28.21], [4.19, 6.94, 29.4], [1.29, 9.44, 29.54], [1.1, 6.63, 31.74], [2.8, 8.16, 30.75], [4.34, 9.56, 31.98], [3.18, 6.05, 6.83], [4.9, 7.74, 6.83], [0.78, 4.77, 8.08], [1.96, 9.06, 8.21], [9.51, 1.4, 7.7], [5.4, 0.07, 9.06], [8.25, 2.71, 9.12], [6.82, 1.4, 10.43], [9.6, 4.1, 10.43], [8.2, 10.99, 11.8], [5.48, 2.76, 11.81], [9.57, 1.41, 13.17], [6.84, 4.09, 13.18], [5.47, 0.0, 14.54], [8.21, 2.75, 14.54], [6.84, 1.4, 15.91], [9.57, 4.09, 15.91], [8.21, 0.0, 17.28], [5.47, 2.75, 17.28], [9.57, 1.4, 18.64], [6.84, 4.09, 18.64], [5.47, 0.0, 20.01], [8.21, 2.75, 20.01], [6.84, 1.4, 21.38], [9.57, 4.09, 21.38], [8.21, 0.0, 22.75], [5.47, 2.75, 22.75], [9.57, 1.4, 24.11], [6.84, 4.09, 24.11], [5.47, 0.0, 25.48], [8.21, 2.75, 25.48], [6.89, 1.36, 26.89], [9.56, 4.12, 26.84], [8.37, 10.97, 28.28], [5.41, 2.72, 28.15], [9.56, 1.61, 29.65], [6.72, 4.12, 29.47], [6.24, 0.73, 30.86], [7.89, 2.71, 30.89], [10.37, 5.03, 30.97], [8.65, 0.55, 6.83], [10.37, 2.25, 6.83], [6.25, 10.26, 8.08], [7.43, 3.56, 8.21], [9.51, 6.9, 7.7], [5.4, 5.57, 9.06], [8.25, 8.21, 9.12], [6.82, 6.9, 10.43], [9.6, 9.6, 10.43], [8.2, 5.49, 11.8], [5.48, 8.25, 11.81], [9.57, 6.9, 13.17], [6.84, 9.59, 13.18], [5.47, 5.5, 14.54], [8.21, 8.24, 14.54], [6.84, 6.9, 15.91], [9.57, 9.59, 15.91], [8.21, 5.5, 17.28], [5.47, 8.24, 17.28], [9.57, 6.9, 18.64], [6.84, 9.59, 18.64], [5.47, 5.5, 20.01], [8.21, 8.24, 20.01], [6.84, 6.9, 21.38], [9.57, 9.59, 21.38], [8.21, 5.5, 22.75], [5.47, 8.24, 22.75], [9.57, 6.9, 24.11], [6.84, 9.59, 24.11], [5.47, 5.5, 25.48], [8.21, 8.24, 25.48], [6.81, 6.96, 26.83], [9.62, 9.54, 26.85], [8.13, 5.51, 28.17], [5.53, 8.4, 28.2], [9.45, 6.8, 29.69], [6.95, 9.68, 29.7], [5.77, 5.91, 30.79], [8.44, 8.45, 31.18], [10.62, 9.57, 31.27], [8.65, 6.05, 6.83], [10.37, 7.74, 6.83], [6.25, 4.77, 8.08], [7.43, 9.06, 8.21], [1.32, 5.9, 43.54], [9.72, 6.18, 43.59], [0.21, 3.73, 42.89], [10.74, 8.42, 42.79], [2.27, 4.39, 41.19], [0.49, 6.37, 41.25], [3.38, 6.6, 40.37], [10.37, 4.14, 40.36], [1.35, 5.94, 38.85], [9.69, 6.18, 38.84], [0.24, 3.74, 37.94], [10.77, 8.39, 37.96], [2.32, 4.41, 36.46], [0.5, 6.35, 36.46], [3.45, 6.62, 35.61], [10.31, 4.15, 35.51], [1.41, 5.9, 34.11], [9.68, 6.18, 33.98], [0.35, 3.76, 33.19], [0.04, 8.36, 33.27], [3.51, 10.29, 43.54], [0.97, 10.58, 43.59], [2.4, 8.13, 42.89], [1.99, 1.82, 42.79], [4.46, 8.79, 41.19], [2.68, 10.77, 41.25], [5.57, 0.0, 40.37], [1.62, 8.54, 40.36], [3.54, 10.34, 38.85], [0.93, 10.58, 38.84], [2.49, 8.11, 37.99], [2.01, 1.81, 37.97], [4.52, 8.82, 36.43], [2.69, 10.74, 36.51], [5.56, 0.02, 35.56], [1.64, 8.57, 35.66], [3.5, 10.45, 34.06], [0.96, 10.59, 34.05], [2.61, 8.15, 33.37], [1.94, 1.81, 32.98], [7.88, 8.09, 43.54], [5.34, 8.38, 43.59], [6.78, 5.93, 42.89], [6.36, 10.62, 42.79], [8.83, 6.59, 41.19], [7.05, 8.57, 41.25], [9.94, 8.8, 40.37], [6.0, 6.34, 40.36], [7.92, 8.14, 38.85], [5.31, 8.38, 38.84], [6.84, 5.92, 37.94], [6.41, 10.59, 37.95], [8.85, 6.61, 36.42], [7.11, 8.54, 36.39], [9.91, 8.8, 35.55], [6.13, 6.31, 35.45], [8.02, 8.1, 33.63], [5.44, 8.34, 34.0], [6.99, 5.87, 32.98], [6.39, 10.61, 33.11], [10.07, 1.5, 43.54], [7.53, 1.79, 43.59], [8.97, 10.33, 42.89], [8.55, 4.02, 42.79], [0.08, 10.99, 41.19], [9.24, 1.97, 41.25], [1.19, 2.2, 40.37], [8.18, 10.74, 40.36], [10.11, 1.54, 38.85], [7.5, 1.79, 38.84], [9.0, 10.32, 37.96], [8.59, 3.98, 37.94], [0.07, 0.02, 36.46], [9.24, 1.94, 36.43], [1.17, 2.21, 35.57], [8.16, 10.73, 35.52], [10.12, 1.55, 34.0], [7.54, 1.83, 33.84], [9.04, 10.39, 33.17], [8.79, 3.98, 32.79], [5.69, 3.7, 43.54], [3.16, 3.99, 43.59], [4.59, 1.54, 42.89], [4.17, 6.22, 42.79], [6.65, 2.19, 41.19], [4.87, 4.17, 41.25], [7.75, 4.4, 40.37], [3.81, 1.94, 40.36], [5.73, 3.74, 38.85], [3.12, 3.98, 38.84], [4.65, 1.54, 37.95], [4.26, 6.17, 37.97], [6.68, 2.21, 36.37], [4.95, 4.14, 36.39], [7.78, 4.36, 35.43], [3.74, 1.95, 35.56], [5.75, 3.64, 33.88], [3.05, 3.96, 34.04], [4.58, 1.53, 33.14], [4.23, 6.16, 33.26]], "largest_force_eV_per_A": 0.014}, "notes_on_the_results": {"warnings": ["Si₃Ge's bare levels, and so the dipole, are those of its partly filled plane, and may be far from a real surface's. So may the line-up, where the crystals hardly bond.", "The joined cell has rearranged, moving an atom of Si in Si₃Ge by 1.8 Å, and another search could end elsewhere.", "The crystals have begun to react or mix, and the values include that. These atoms have lost at least half of their shortest bonds to their own crystal, and are bonded to the other: 1 Si of Si₃Ge (from Ge to Pt).", "Alone, the slab of Si₃Ge has rearranged, moving an atom of Si by 3.1 Å. Its bare levels are that slab's, and the work is measured against it."]}, "run_times": ["structure search with the learned potential PET-MAD and D3 (260 atoms): 702 s on 16 vCPUs (AMD EPYC).", "r²SCAN+rVV10 potentials and edges of a bulk crystal in our DFT code (4 atoms): 4 s on 16 vCPUs (AMD EPYC).", "HSE06 band edges of a bulk crystal in our DFT code (4 atoms): 7 s on 16 vCPUs (AMD EPYC).", "r²SCAN+rVV10 relaxation of a slab in our DFT code, 3 runs (100 to 260 atoms): 89 to 615 s each on 16 vCPUs (AMD EPYC, Intel Xeon).", "r²SCAN+rVV10 single point of a slab in our DFT code (260 atoms): 516 s on 60 vCPUs (Intel Xeon).", "r²SCAN+rVV10 single point of a slab in our DFT code, 2 runs (100 to 160 atoms): 178 to 300 s each on 16 vCPUs (AMD EPYC)."]}